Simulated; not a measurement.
{"material": "P4/nmm WO₃(001) on Cmc2₁ SrBi₂Ta₂O₉(100)", "family": "junctions of semiconductors and insulators", "design": {"substrate": "SrBi2Ta2O9", "film": "WO3", "fit": 1}, "method": "One abrupt interface between two stoichiometric slabs in vacuum, at 0 K, with the film strained to the substrate. The bulk runs that line the slabs up are on that build too, but HSE06's edges are from an earlier one, and keep the places that they have there against the middle of r²SCAN+rVV10's gap. Indices are on the axes of each space group's standard setting. Each crystal was relaxed beforehand in r²SCAN+rVV10 in VASP. The learned potential PET-MAD ranked its faces and endings, and with D3 chose the arrangement, and but for magnetic metals and some other magnets set the film's thinning and inner displacements and each slab's far face, which DFT at first holds as they are. On earlier builds of our DFT code (PAW, 480 eV, dipole correction), r²SCAN+rVV10 first relaxed up to 6 Å on each side of the interface, and the same atoms of each slab alone, for up to three pairs of endings. The reported pair is the one that then had the highest work of separation less the cost of its two cuts, which is the potential's less what the bare slabs gain in DFT. Our DFT code's own optimiser moved every atom of the film, in the joined cell and alone, and the substrate's outer layers in the joined cell. The bare substrate stayed as it was. Band edges are those of the unstrained bulk crystals in HSE06, plus any spin–orbit shift, lined up by the atoms' potentials in each slab's middle, and followed to the interface along any field there. The spin–orbit shifts of SrBi₂Ta₂O₉ are HSE06's own, on that build. They're how far the whole zone's edges move, against the mean potential, when the coupling is turned on. The spin–orbit shifts of WO₃ are from r²SCAN in VASP.", "check_against_measurements": {"summary": "The valence offsets were compared with published measurements on 103 pairs, whatever face was measured, and the conduction offsets on 40, many of them derived from measured gaps. They were 0.91 and 0.93 eV off (root mean square). Half of the valence offsets were within 0.38 eV, but 19 missed by over 1 eV, and the worst by 3.9 eV. Sorted afterwards, those with a face that is said to be made neutral by a partly filled plane, or with a warning of a field, did no better than predicting no change, and those with a gap of over 6 eV were about 1.2 eV off. The work and the dipole are unchecked. About a fifth of the library was added after this comparison: most of its magnets, ordered alloys and semimetals, every crystal of over 24 atoms, and those with Pr, Nd or a noble gas.", "properties": {"valence offset": {"bar": "missed, with a mean error in a change of 0.92 eV, against a bar of 0.35 and 1.76 for predicting no change", "least_change_taken_as_resolved": "0.95 eV"}, "conduction offset": {"bar": "missed, with a mean error in a change of 0.70 eV, against a bar of 0.35 and 1.42 for predicting no change", "least_change_taken_as_resolved": "0.95 eV"}}}, "known_limit": "Our DFT code often warns that a k-mesh, which is shifted off Γ, lacks the crystal's symmetry. For 107 bulk crystals with that warning, the HSE06 gaps were within 0.1 eV of VASP's. Its effect on the slabs is untested.", "warnings": ["Only those faces of SrBi₂Ta₂O₉ that have small cells were tried, so it may have one of lower energy.", "Nothing tests how far the two crystals would react in time, or whether this interface could be grown. Other faces, endings or oxygen contents can give very different values."], "caution": "Some of these results are doubtful; see the notes after them.", "substrate": {"formula": "SrBi2Ta2O9", "space_group": "Cmc2_1", "lattice_lengths_A": [24.755, 5.533, 5.518], "face": "(100)", "cells_in_the_ending": 1, "outer_planes_before_relaxing": "O₂, Bi₂ at 1.3 Å, O₂ at 2.3 Å (the cut goes through a plane of O₄, and leaves it partly filled, with O₂)", "on_the_relaxed_bare_face": "each element's outermost atom lies at a depth of 0.0 Å for O, 1.1 Å for Bi, 4.2 Å for Ta and 6.3 Å for Sr", "hse06_gap_eV": 3.74, "r2scan_rvv10_gap_without_spin_orbit_coupling_eV": 2.91, "spin_orbit_coupling_included": true, "bare_ionisation_energy_eV": null, "bare_electron_affinity_eV": null}, "film": {"formula": "WO3", "space_group": "P4/nmm", "lattice_lengths_A": [5.302, 5.302, 3.92], "face": "(001)", "cells_in_the_ending": 1, "outer_planes_before_relaxing": "O, WO₄ at 2.0 Å, W at 2.3 Å (the cut goes through a plane of O₂, and leaves it partly filled, with O)", "on_the_relaxed_bare_face": "each element's outermost atom lies at a depth of 0.0 Å for O and 1.7 Å for W", "note": "The lattice lengths are the unstrained crystal's, and the bare levels the strained film's.", "hse06_gap_eV": 1.66, "r2scan_rvv10_gap_without_spin_orbit_coupling_eV": 0.94, "spin_orbit_coupling_included": true, "bare_ionisation_energy_eV": 8.64, "bare_electron_affinity_eV": null}, "fit": "1 cell of WO₃(001) on 1 of SrBi₂Ta₂O₉(100), with [010] along [001], in 30.5 Å² and 104 atoms; the film is strained by +4.3% and +4.1% in the plane, and started at −6.8% along its normal", "values": {"valence_offset_eV": null, "conduction_offset_eV": null, "work_of_separation_J_per_m2": null, "shortest_distance_across_A": 1.89, "interface_dipole_eV": null, "alignment": null}, "standard_errors": {}, "definitions": {"valence_offset_eV": "The film's valence edge less the substrate's.", "conduction_offset_eV": "The film's conduction edge less the substrate's.", "work_of_separation_J_per_m2": "The energy to part the interface into two relaxed slabs, with the film still strained.", "shortest_distance_across_A": "The shortest distance between an atom of the substrate and one of the film.", "interface_dipole_eV": "How far joining raises the film's levels against the substrate's, from where a common vacuum level puts them."}, "search": ["SrBi₂Ta₂O₉ ends, before relaxing and in one cell of its face, in O₂, Bi₂ at 1.3 Å, O₂ at 2.3 Å (the cut goes through a plane of O₄, and leaves it partly filled, with O₂)", "WO₃ ends, before relaxing and in one cell of its face, in O, WO₄ at 2.0 Å, W at 2.3 Å (the cut goes through a plane of O₂, and leaves it partly filled, with O)"], "other_endings": [], "bonding": "shortest distance across 1.89 Å (W–O, the film's atom first); contacts within 1.17 times their covalent radii and 0.7 Å of both atoms' shortest: W–O 3.3 per nm² at 1.89 Å, O–Bi 3.3 per nm² at 2.25 Å", "structure": {"cell_A": [[5.518, 0.0, 0.0], [0.0, 5.533, 0.0], [0.0, 0.0, 60.48]], "symbols": "O O Bi Bi O O Ta Ta O O O O Sr Sr O O O O O O Ta Ta O O Bi Bi O O O O Bi Bi O O Ta Ta O O O O Sr Sr O O O O Ta Ta O O O O Bi Bi O O O W O O O O W O O W O O O O W O O W O O O O W O O W O O O O W O O W O O O O W O O W O O O O W O", "substrate_atoms": 56, "positions_from_the_learned_potential_A": [[1.39, 0.34, 6.64], [4.15, 5.21, 6.64], [5.3, 0.95, 7.74], [2.54, 4.6, 7.73], [2.87, 0.78, 9.05], [0.11, 4.76, 9.05], [2.83, 1.35, 10.85], [0.07, 4.18, 10.85], [4.29, 2.71, 10.78], [1.53, 2.82, 10.79], [1.44, 0.04, 11.31], [4.2, 5.49, 11.31], [2.79, 4.14, 12.92], [0.03, 1.39, 12.92], [0.13, 3.92, 12.92], [2.89, 1.61, 12.92], [4.17, 5.45, 14.64], [1.41, 0.08, 14.64], [1.6, 2.88, 15.02], [4.36, 2.65, 15.02], [0.07, 4.16, 15.02], [2.83, 1.37, 15.02], [0.15, 4.5, 16.87], [2.91, 1.03, 16.87], [2.55, 4.32, 17.87], [5.3, 1.22, 17.87], [1.3, 2.82, 19.08], [4.06, 2.71, 19.08], [4.06, 5.48, 19.14], [1.3, 0.05, 19.14], [5.3, 3.98, 20.36], [2.55, 1.55, 20.36], [2.91, 3.8, 21.35], [0.15, 1.73, 21.35], [2.83, 4.14, 23.2], [0.07, 1.39, 23.2], [4.36, 5.42, 23.2], [1.6, 0.12, 23.2], [1.41, 2.85, 23.59], [4.17, 2.68, 23.59], [2.79, 1.37, 25.3], [0.03, 4.16, 25.3], [0.13, 1.16, 25.3], [2.89, 4.38, 25.3], [4.2, 2.72, 26.99], [1.44, 2.81, 26.91], [0.08, 1.41, 27.4], [2.82, 4.13, 27.39], [1.54, 0.06, 27.41], [4.3, 5.47, 27.45], [0.25, 1.88, 29.21], [2.75, 3.62, 29.2], [2.45, 1.76, 30.42], [5.47, 3.96, 30.41], [4.0, 2.91, 31.64], [1.27, 2.93, 31.52], [3.89, 2.68, 53.84], [3.88, 3.06, 52.19], [2.47, 4.25, 52.18], [2.45, 1.38, 52.05], [5.32, 1.39, 52.04], [5.29, 4.26, 52.17], [1.12, 0.21, 51.85], [3.87, 2.84, 50.09], [1.14, 5.49, 50.1], [3.88, 3.19, 48.23], [2.55, 4.33, 48.25], [2.47, 1.56, 48.24], [5.28, 1.54, 48.25], [5.26, 4.3, 48.25], [1.12, 0.43, 48.25], [3.87, 2.79, 46.43], [1.13, 0.02, 46.42], [3.88, 3.19, 44.58], [2.55, 4.33, 44.59], [2.47, 1.56, 44.59], [5.28, 1.54, 44.6], [5.26, 4.3, 44.6], [1.12, 0.43, 44.6], [3.87, 2.79, 42.77], [1.13, 0.02, 42.76], [3.88, 3.19, 40.93], [2.55, 4.33, 40.94], [2.47, 1.56, 40.94], [5.28, 1.54, 40.94], [5.26, 4.3, 40.94], [1.12, 0.43, 40.95], [3.87, 2.79, 39.12], [1.13, 0.02, 39.11], [3.88, 3.19, 37.28], [2.55, 4.33, 37.29], [2.47, 1.56, 37.28], [5.28, 1.54, 37.29], [5.26, 4.3, 37.29], [1.12, 0.43, 37.25], [3.85, 2.82, 35.41], [1.15, 0.08, 35.4], [3.87, 3.19, 33.58], [2.51, 4.3, 33.56], [2.55, 1.5, 33.4], [5.32, 1.6, 33.62], [5.19, 4.36, 33.56], [1.11, 0.43, 33.5], [0.99, 0.08, 31.68]], "relaxed_positions_A": [[1.39, 0.34, 6.64], [4.15, 5.21, 6.64], [5.3, 0.95, 7.74], [2.54, 4.6, 7.73], [2.87, 0.78, 9.05], [0.11, 4.76, 9.05], [2.83, 1.35, 10.85], [0.07, 4.18, 10.85], [4.29, 2.71, 10.78], [1.53, 2.82, 10.79], [1.44, 0.04, 11.31], [4.2, 5.49, 11.31], [2.79, 4.14, 12.92], [0.03, 1.39, 12.92], [0.13, 3.92, 12.92], [2.89, 1.61, 12.92], [4.17, 5.45, 14.64], [1.41, 0.08, 14.64], [1.6, 2.88, 15.02], [4.36, 2.65, 15.02], [0.07, 4.16, 15.02], [2.83, 1.37, 15.02], [0.15, 4.5, 16.87], [2.91, 1.03, 16.87], [2.55, 4.32, 17.87], [5.3, 1.22, 17.87], [1.3, 2.82, 19.08], [4.06, 2.71, 19.08], [4.06, 5.48, 19.14], [1.3, 0.05, 19.14], [5.3, 3.98, 20.36], [2.55, 1.55, 20.36], [2.91, 3.8, 21.35], [0.15, 1.73, 21.35], [2.83, 4.14, 23.2], [0.07, 1.39, 23.2], [4.36, 5.42, 23.2], [1.6, 0.12, 23.2], [1.41, 2.85, 23.59], [4.17, 2.68, 23.59], [2.79, 1.37, 25.3], [0.03, 4.16, 25.3], [0.13, 1.16, 25.3], [2.89, 4.38, 25.3], [4.21, 2.74, 27.0], [1.45, 2.8, 26.97], [0.1, 1.4, 27.4], [2.83, 4.12, 27.38], [1.52, 0.03, 27.3], [4.26, 5.51, 27.49], [0.2, 1.72, 29.24], [2.75, 3.82, 29.25], [1.4, 2.92, 30.78], [4.07, 5.68, 30.44], [2.82, 4.58, 31.96], [0.17, 4.51, 30.6], [2.55, 4.3, 54.31], [2.51, 4.59, 52.64], [1.1, 5.78, 52.55], [1.09, 2.92, 52.5], [3.93, 2.92, 52.43], [3.92, 5.78, 52.49], [-0.24, 1.76, 52.18], [2.44, 4.34, 50.5], [-0.18, 7.18, 50.44], [2.5, 4.71, 48.74], [1.13, 5.84, 48.6], [1.09, 3.06, 48.48], [3.91, 3.07, 48.6], [3.86, 5.86, 48.72], [-0.26, 1.92, 48.45], [2.6, 4.45, 46.75], [-0.37, 1.55, 46.69], [2.5, 4.74, 44.94], [1.15, 5.88, 44.92], [1.08, 3.1, 44.97], [3.9, 3.08, 44.8], [3.86, 5.86, 44.75], [-0.25, 1.96, 44.78], [2.36, 4.35, 43.02], [-0.12, 1.68, 42.97], [2.49, 4.75, 41.21], [1.12, 5.87, 41.08], [1.09, 3.1, 40.98], [3.91, 3.13, 41.2], [3.82, 5.9, 41.31], [-0.28, 1.98, 41.08], [2.66, 4.49, 39.3], [-0.46, 1.56, 39.28], [2.48, 4.77, 37.46], [1.15, 5.93, 37.54], [1.04, 3.16, 37.65], [3.86, 3.11, 37.36], [3.85, 5.88, 37.24], [-0.27, 2.0, 37.43], [2.24, 4.33, 35.61], [-0.04, 1.76, 35.59], [2.46, 4.84, 33.8], [1.06, 5.9, 33.67], [1.09, 3.13, 33.41], [3.92, 3.24, 33.92], [3.75, 6.03, 34.05], [-0.32, 2.04, 33.73], [-0.61, 1.57, 31.96]], "largest_force_eV_per_A": 0.01}, "notes_on_the_results": {"warnings": ["SrBi₂Ta₂O₉'s bare levels, and so the dipole, are those of its partly filled plane, and may be far from a real surface's. So may the line-up, where the crystals hardly bond.", "The slab of WO₃ carries a field. The values are less sure for that.", "WO₃'s bare levels, and so the dipole, are those of its partly filled plane, and may be far from a real surface's. So may the line-up, where the crystals hardly bond.", "The joined cell has rearranged, moving an atom of O in SrBi₂Ta₂O₉ by 2.3 Å, and another search could end elsewhere.", "In the joined cell, through much of the slab of WO₃, some distances between neighbours have changed by about 0.5 Å beyond any strain, so it may no longer have the structure that is named.", "The film is thin, and has vacuum above it, so one under an electrode could keep more polarisation. Where the cell is wide enough, it may have lost its field by splitting into columns that are polarised in opposite directions, in a pattern that depends on the cell and can differ between the joined cell and the film alone. The comparison with measurements had nearly rigid films, and doesn't test a freed one.", "Once freed, the film has a gap of 2.60 eV alone, in r²SCAN+rVV10 on its k-mesh, which is far wider than its bulk's. So it has probably distorted into another form, and the bulk's conduction edge isn't its own.", "The comparison with measurements had no search of the whole zone, and took every spin–orbit shift from r²SCAN, so it doesn't test how the edges of SrBi₂Ta₂O₉ are found here."], "why_null": "Values of valence_offset_eV, conduction_offset_eV, interface_dipole_eV, alignment, bare_ionisation_energy_eV, bare_electron_affinity_eV and work_of_separation_J_per_m2 that aren't known to be sound are left out."}, "run_times": ["structure search with the learned potential PET-MAD and D3 (104 atoms): 253 s on 16 vCPUs (AMD EPYC).", "r²SCAN+rVV10 potentials and edges of a bulk crystal in our DFT code, 2 runs (8 to 28 atoms): 8 to 16 s each on 16 vCPUs (AMD EPYC, Intel Xeon).", "HSE06 band edges of a bulk crystal in our DFT code (28 atoms): 33 s on 60 vCPUs (AMD EPYC).", "HSE06 band edges of a bulk crystal in our DFT code (8 atoms): 5 s on 16 vCPUs (AMD EPYC).", "r²SCAN+rVV10 relaxation of a slab in our DFT code, 3 runs (48 to 104 atoms): 85 to 425 s each on 16 vCPUs (Intel Xeon).", "r²SCAN+rVV10 single point of a slab in our DFT code, 3 runs (48 to 104 atoms): 35 to 304 s each on 16 vCPUs (Intel Xeon).", "r²SCAN+rVV10 single point of a slab in our DFT code, 2 runs (104 atoms): 296 to 431 s each on 16 vCPUs (Intel Xeon).", "r²SCAN+rVV10 single point of a slab in our DFT code, 3 runs (48 to 56 atoms): 58 to 167 s each on 8 vCPUs (Intel Xeon).", "potentials and band edges of a bulk crystal in our DFT code, in r²SCAN+rVV10, 2 runs (8 to 28 atoms): 6 to 16 s each on 16 vCPUs (AMD EPYC).", "r²SCAN+rVV10 relaxation of a slab in our DFT code, by its own optimiser, 2 runs (48 to 104 atoms): 41 to 639 s each on 32 vCPUs (Intel Xeon).", "HSE06 band edges of SrBi₂Ta₂O₉, at listed points and over the zone, in our DFT code (28 atoms): 77 s on 16 vCPUs (AMD EPYC).", "HSE06 band edges of SrBi₂Ta₂O₉ over the zone, without and with spin–orbit coupling, each started from r²SCAN, in our DFT code (28 atoms): 733 s on 16 vCPUs (Intel Xeon).", "HSE06 band edges of WO₃, at listed points and over the zone, in our DFT code (8 atoms): 8 s on 16 vCPUs (AMD EPYC)."]}